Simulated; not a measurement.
{"material": "Pbcn BiVO₄(010) on P6₃mc AlN(11-20)", "family": "junctions of semiconductors and insulators", "design": {"substrate": "AlN", "film": "BiVO4 Pbcn", "fit": 1}, "method": "One abrupt interface between two stoichiometric slabs in vacuum, at 0 K, with the film strained to the substrate. Indices are on the axes of each space group's standard setting. Each crystal was relaxed beforehand in r²SCAN+rVV10 in VASP. The learned potential PET-MAD ranked its faces and endings, and with D3 chose the arrangement, and but for magnetic metals and some other magnets set the film's thinning and inner displacements and each slab's far face, which DFT holds as they are. r²SCAN+rVV10 in our DFT code (PAW, 480 eV, dipole correction) relaxed up to 6 Å on each side of the interface, and the same atoms of each slab alone, for up to three pairs of endings. The values are those of the pair with the highest work of separation less the cost of its two cuts, which is the potential's less what the bare slabs gain in DFT. Band edges are those of the unstrained bulk crystals in HSE06, plus any spin–orbit shift from r²SCAN in VASP, lined up by the atoms' potentials in each slab's middle, and followed to the interface along any field there.", "check_against_measurements": {"summary": "The valence offsets were compared with published measurements on 103 pairs, whatever face was measured, and the conduction offsets on 40, many of them derived from measured gaps. They were 0.91 and 0.93 eV off (root mean square). Half of the valence offsets were within 0.38 eV, but 19 missed by over 1 eV, and the worst by 3.9 eV. Sorted afterwards, those with a face that is said to be made neutral by a partly filled plane, or with a warning of a field, did no better than predicting no change, and those with a gap of over 6 eV were about 1.2 eV off. The work and the dipole are unchecked. About a fifth of the library was added after this comparison: most of its magnets, ordered alloys and semimetals, every crystal of over 24 atoms, and those with Pr, Nd or a noble gas.", "properties": {"valence offset": {"bar": "missed, with a mean error in a change of 0.92 eV, against a bar of 0.35 and 1.76 for predicting no change", "least_change_taken_as_resolved": "0.95 eV"}, "conduction offset": {"bar": "missed, with a mean error in a change of 0.70 eV, against a bar of 0.35 and 1.42 for predicting no change", "least_change_taken_as_resolved": "0.95 eV"}}}, "warnings": ["Nothing tests how far the two crystals would react in time, or whether this interface could be grown. Other faces, endings or oxygen contents can give very different values."], "caution": "Some of these results are doubtful; see the notes after them.", "substrate": {"formula": "AlN", "space_group": "P6_3mc", "lattice_lengths_A": [3.102, 3.102, 4.972], "face": "(11-20)", "cells_in_the_ending": 1, "outer_planes_before_relaxing": "Al₂N₂, Al₂N₂ at 1.6 Å", "on_the_relaxed_bare_face": "each element's outermost atom lies at a depth of 0.0 Å for N and 0.2 Å for Al", "hse06_gap_eV": 5.64, "r2scan_rvv10_gap_without_spin_orbit_coupling_eV": 4.88, "spin_orbit_coupling_included": false, "bare_ionisation_energy_eV": 6.85, "bare_electron_affinity_eV": 1.2}, "film": {"formula": "BiVO4", "space_group": "Pbcn", "lattice_lengths_A": [5.014, 11.925, 5.257], "face": "(010)", "cells_in_the_ending": 1, "outer_planes_before_relaxing": "O₂, BiV at 1.0 Å, O₂ at 1.9 Å, O₂ at 2.7 Å", "on_the_relaxed_bare_face": "each element's outermost atom lies at a depth of 0.0 Å for O, 1.0 Å for V and 1.0 Å for Bi", "note": "The lattice lengths are the unstrained crystal's, and the bare levels the strained film's.", "hse06_gap_eV": 3.55, "r2scan_rvv10_gap_without_spin_orbit_coupling_eV": 2.7, "spin_orbit_coupling_included": true, "bare_ionisation_energy_eV": 8.18, "bare_electron_affinity_eV": 4.63}, "fit": "1 cell of BiVO₄(010) on 1 of AlN(11-20), with [100] along [0001], in 26.7 Å² and 96 atoms; the film is strained by +2.2% and −0.8% in the plane and −0.3% along its normal", "values": {"valence_offset_eV": -0.38, "conduction_offset_eV": -2.47, "work_of_separation_J_per_m2": 2.14, "shortest_distance_across_A": 1.79, "interface_dipole_eV": 0.96, "alignment": "staggered (type II), with the lower conduction edge in BiVO₄ and the higher valence edge in AlN"}, "standard_errors": {}, "definitions": {"valence_offset_eV": "The film's valence edge less the substrate's.", "conduction_offset_eV": "The film's conduction edge less the substrate's.", "work_of_separation_J_per_m2": "The energy to part the interface into two relaxed slabs, with the film still strained.", "shortest_distance_across_A": "The shortest distance between an atom of the substrate and one of the film.", "interface_dipole_eV": "How far joining raises the film's levels against the substrate's, from where a common vacuum level puts them."}, "search": ["the learned potential PET-MAD, with D3's dispersion, relaxed 32 placings, and has a work of separation of 2.17 J/m² for this one", "AlN ends, before relaxing and in one cell of its face, in Al₂N₂, Al₂N₂ at 1.6 Å", "BiVO₄ ends, before relaxing and in one cell of its face, in O₂, BiV at 1.0 Å, O₂ at 1.9 Å, O₂ at 2.7 Å"], "other_endings": [], "bonding": "shortest distance across 1.79 Å (O–Al, the film's atom first); contacts within 1.17 times their covalent radii and 0.7 Å of both atoms' shortest: O–Al 7.5 per nm² at 1.79–1.82 Å, V–N 3.7 per nm² at 2.13 Å, Bi–N 3.7 per nm² at 2.50 Å", "structure": {"cell_A": [[4.972, 0.0, 0.0], [0.0, 5.372, 0.0], [0.0, 0.0, 56.0]], "symbols": "Al Al N N Al Al N N Al Al N N Al Al N N Al Al N N Al Al N N Al Al N N Al Al N N Al Al N N Al Al N N Al Al N N Al Al N N O O Bi V O O O O V Bi O O O O Bi V O O O O V Bi O O O O Bi V O O O O V Bi O O O O Bi V O O O O V Bi O O", "substrate_atoms": 48, "positions_from_the_learned_potential_A": [[4.87, 0.73, 7.76], [2.38, 4.64, 7.76], [3.11, 0.9, 7.59], [0.62, 4.48, 7.59], [0.0, 3.57, 9.08], [2.49, 1.8, 9.08], [3.08, 3.58, 9.11], [0.59, 1.79, 9.11], [4.96, 0.89, 10.69], [2.48, 4.48, 10.69], [3.06, 0.91, 10.67], [0.58, 4.47, 10.67], [4.96, 3.58, 12.22], [2.48, 1.79, 12.22], [3.07, 3.58, 12.22], [0.58, 1.79, 12.22], [4.96, 0.9, 13.77], [2.48, 4.48, 13.77], [3.07, 0.9, 13.77], [0.58, 4.48, 13.77], [4.96, 3.58, 15.32], [2.48, 1.79, 15.32], [3.07, 3.58, 15.32], [0.58, 1.79, 15.32], [4.96, 0.9, 16.87], [2.48, 4.48, 16.87], [3.07, 0.9, 16.87], [0.58, 4.48, 16.87], [4.96, 3.58, 18.42], [2.48, 1.79, 18.42], [3.07, 3.58, 18.42], [0.58, 1.79, 18.42], [4.96, 0.89, 19.97], [2.48, 4.48, 19.98], [3.07, 0.89, 19.97], [0.58, 4.48, 19.96], [4.96, 3.58, 21.51], [2.48, 1.79, 21.51], [3.07, 3.58, 21.53], [0.58, 1.79, 21.52], [4.97, 0.9, 23.08], [2.48, 4.48, 23.1], [3.08, 0.88, 23.05], [0.59, 4.49, 23.04], [0.0, 3.58, 24.56], [2.46, 1.83, 24.5], [3.11, 3.6, 24.62], [0.59, 1.82, 24.59], [0.63, 2.06, 48.4], [4.07, 5.19, 48.41], [2.36, 3.62, 47.42], [4.84, 0.93, 47.46], [1.14, 0.02, 46.55], [3.58, 1.84, 46.53], [3.55, 4.49, 45.7], [1.17, 2.74, 45.69], [4.84, 3.61, 44.85], [2.36, 0.93, 44.77], [4.09, 2.53, 43.82], [0.61, 4.7, 43.82], [3.16, 5.28, 42.5], [1.55, 1.96, 42.49], [4.84, 3.62, 41.58], [2.35, 0.93, 41.43], [3.61, 1.84, 40.57], [1.09, 0.02, 40.58], [1.09, 2.7, 39.78], [3.61, 4.53, 39.79], [2.35, 3.62, 38.93], [4.84, 0.94, 38.78], [1.55, 4.64, 37.87], [3.16, 2.59, 37.87], [0.67, 1.96, 36.55], [4.04, 5.28, 36.55], [2.35, 3.62, 35.63], [4.84, 0.93, 35.49], [1.13, 0.02, 34.63], [3.58, 1.84, 34.62], [3.58, 4.53, 33.85], [1.13, 2.71, 33.84], [4.84, 3.61, 32.99], [2.36, 0.93, 32.84], [4.04, 2.59, 31.92], [0.67, 4.64, 31.92], [3.09, 5.23, 30.66], [1.55, 2.07, 30.59], [0.05, 3.47, 29.72], [2.42, 0.94, 29.59], [3.79, 1.73, 28.86], [1.27, 0.03, 28.68], [1.21, 2.73, 27.86], [3.49, 4.27, 27.41], [2.32, 3.44, 26.62], [0.06, 0.95, 26.86], [0.94, 4.39, 25.9], [2.81, 1.65, 26.25]], "relaxed_positions_A": [[4.87, 0.73, 7.76], [2.38, 4.64, 7.76], [3.11, 0.9, 7.59], [0.62, 4.48, 7.59], [0.0, 3.57, 9.08], [2.49, 1.8, 9.08], [3.08, 3.58, 9.11], [0.59, 1.79, 9.11], [4.96, 0.89, 10.69], [2.48, 4.48, 10.69], [3.06, 0.91, 10.67], [0.58, 4.47, 10.67], [4.96, 3.58, 12.22], [2.48, 1.79, 12.22], [3.07, 3.58, 12.22], [0.58, 1.79, 12.22], [4.96, 0.9, 13.77], [2.48, 4.48, 13.77], [3.07, 0.9, 13.77], [0.58, 4.48, 13.77], [4.96, 3.58, 15.32], [2.48, 1.79, 15.32], [3.07, 3.58, 15.32], [0.58, 1.79, 15.32], [4.96, 0.9, 16.87], [2.48, 4.48, 16.87], [3.07, 0.9, 16.87], [0.58, 4.48, 16.87], [4.96, 3.58, 18.42], [2.48, 1.79, 18.42], [3.07, 3.58, 18.42], [0.58, 1.79, 18.42], [4.96, 0.9, 19.98], [2.48, 4.48, 19.98], [3.07, 0.89, 19.97], [0.58, 4.48, 19.97], [4.96, 3.58, 21.52], [2.48, 1.79, 21.52], [3.06, 3.58, 21.54], [0.58, 1.79, 21.52], [4.97, 0.9, 23.09], [2.47, 4.48, 23.11], [3.08, 0.89, 23.07], [0.58, 4.49, 23.06], [0.0, 3.58, 24.58], [2.46, 1.82, 24.52], [3.11, 3.59, 24.63], [0.59, 1.82, 24.6], [0.63, 2.08, 48.42], [4.07, 5.21, 48.43], [2.36, 3.64, 47.44], [4.84, 0.95, 47.48], [1.14, 0.04, 46.57], [3.58, 1.86, 46.55], [3.55, 4.52, 45.72], [1.17, 2.76, 45.71], [4.84, 3.63, 44.87], [2.36, 0.95, 44.79], [4.09, 2.55, 43.84], [0.61, 4.72, 43.84], [3.16, 5.3, 42.52], [1.55, 1.98, 42.52], [4.84, 3.64, 41.6], [2.35, 0.95, 41.45], [3.61, 1.86, 40.59], [1.09, 0.04, 40.6], [1.09, 2.72, 39.81], [3.61, 4.55, 39.81], [2.35, 3.64, 38.95], [4.84, 0.96, 38.8], [1.55, 4.66, 37.89], [3.16, 2.61, 37.89], [0.67, 1.98, 36.58], [4.04, 5.3, 36.57], [2.35, 3.64, 35.66], [4.84, 0.95, 35.51], [1.13, 0.04, 34.66], [3.59, 1.86, 34.65], [3.58, 4.55, 33.87], [1.13, 2.73, 33.86], [4.84, 3.64, 33.01], [2.36, 0.95, 32.86], [4.04, 2.61, 31.94], [0.67, 4.66, 31.94], [3.1, 5.25, 30.7], [1.57, 2.08, 30.61], [0.07, 3.46, 29.74], [2.43, 0.94, 29.62], [3.81, 1.73, 28.88], [1.28, 0.02, 28.71], [1.21, 2.73, 27.87], [3.49, 4.27, 27.41], [2.32, 3.45, 26.61], [0.05, 0.97, 26.89], [0.95, 4.4, 25.91], [2.83, 1.66, 26.26]], "largest_force_eV_per_A": 0.064}, "notes_on_the_results": {"known_limit": "Pbcn BiVO₄'s gap here, which adds spin–orbit shifts from r²SCAN in VASP to HSE06's edges at a set of k-points, is probably wider than HSE06's own. "}, "run_times": ["structure search with the learned potential PET-MAD and D3 (96 atoms): 228 s on 16 vCPUs (AMD EPYC).", "r²SCAN+rVV10 potentials and edges of a bulk crystal in our DFT code, 2 runs (4 to 24 atoms): 4 to 9 s each on 16 vCPUs (AMD EPYC).", "HSE06 band edges of a bulk crystal in our DFT code (4 atoms): 8 s on 16 vCPUs (Intel Xeon).", "HSE06 band edges of a bulk crystal in our DFT code (24 atoms): 12 s on 60 vCPUs (AMD EPYC).", "r²SCAN+rVV10 relaxation of a slab in our DFT code, 3 runs (48 to 96 atoms): 25 to 203 s each on 16 vCPUs (AMD EPYC, Intel Xeon).", "r²SCAN+rVV10 single point of a slab in our DFT code, 3 runs (48 to 96 atoms): 10 to 45 s each on 16 vCPUs (AMD EPYC)."]}